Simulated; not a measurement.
{"formula": "Ra2MgTeO6", "space_group": "Fm-3m", "property": "Bader charges", "method": {"name": "r²SCAN, with Bader's analysis of the density", "program": "our DFT code", "known_error": "In our tests on over 100 crystals, our DFT code's and VASP's mean charges of an element differed by 0.01 e in the median, and by about 0.3 e at most, in perchlorates, where our DFT code's match a calculation with all the electrons."}, "notes": ["A Bader charge is not an oxidation state: in a salt it's usually smaller, and in an alloy it also counts how the atoms share the space.", "Our own script averages the atoms' charges, and gives any maximum of the density on a bond between two like atoms of a non-metal or metalloid to those atoms.", "The values leave out spin–orbit coupling.", "The remaining notes are on the crystal's structure and ground state.", "Nearly all the compounds of Ra from which the hull is built are copies of like elements' compounds, so a missing competing phase is likelier than usual.", "The gap in r²SCAN is typically 20 to 30% too narrow, by our tests."], "structure": {"cell": {"a": 8.277}, "sites": [["Ra", "8c", 0.25, 0.25, 0.25], ["Mg", "4a", 0, 0, 0], ["Te", "4b", 0.5, 0.5, 0.5], ["O", "24e", 0.264, 0, 0]], "relaxed_in": "r²SCAN", "starting_structure": "a guess, made by putting other elements into another crystal's structure, with its cell estimated from like compounds, by learned potentials and a fit to DFT's volumes"}, "values": {"mean_charges_e": {"Ra": 1.62, "Mg": 1.78, "Te": 3.35, "O": -1.4}, "mean_basin_volumes_Å3": {"Ra": 23.7, "Mg": 5.1, "Te": 8.5, "O": 13.5}}, "ground_state": {"method": "r²SCAN", "program": "our DFT code", "energy_above_hull_meV_per_atom": 0, "magnetic_order": "none"}, "run_times": {"this_property": ["Our DFT code, r²SCAN single point with Bader charges (10 atoms, 7×7×7 k-mesh): 8 s on 4 vCPUs (AMD EPYC)."]}}